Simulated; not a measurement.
{"title": "Diffusion of V through Nb₄N₃, as an interstitial", "series": ["Guests in Nb₄N₃, between the sites", "V in conducting nitrides, between the sites"], "method": "Plane-wave PAW DFT in our DFT code, in a neutral periodic cell of the ideal crystal, of fixed size, at 0 K, with no zero-point energy or spin–orbit coupling. The learned potential PET-OMat-S 1.0 proposed starting structures, and gives none of the values. r²SCAN relaxed them with quicker settings: a 2×2×2 k-mesh, a smearing of 0.2 eV, coarser grids, larger cores for a host's late metals, and plane waves that fade out around 390 eV. r²SCAN's energies are single points at those structures, on a 6×6×6 mesh (interpolated from a coarser one) with that cutoff at 510 eV and a search for lower electronic and magnetic states, and are extrapolated from a smearing of 0.1 eV to none. PBEsol, RPBE and optB86b-vdW gave single points on the coarse mesh, with spin only where r²SCAN has moments and with those structures stretched to each one's own lattice, and take r²SCAN's correction for the mesh.", "search": "The potential found 15 forms and tried 111 paths between them. r²SCAN then made 27 relaxations, screened the saddles that could matter by single points, and made 18 climbing-image elastic bands, from bent starts. No saddle's vibrations were calculated. The search lets the guest push out a host atom that stays near, but adds no other defect to the ideal crystal. This is diffusion through the perfect lattice, while in a real film grain boundaries are often much faster.", "definitions": "The migration barrier is the highest saddle of the lowest path found on which the guest can travel without end, over the defect's lowest form. The highest saddle over the guest's own element is the solution energy plus the barrier. The guest comes from body-centred cubic V. A relaxation volume is by how much the defect would swell the crystal at a fixed shape (which the bulk modulus also assumes), and directions are on the conventional cell's three axes.", "known_errors": "Interstitials' barriers in compounds haven't been checked against measurements. In tests, a final mesh 1.6 times as dense moved 9 barriers by 0.01 eV on average (0.4% of their size, and 0.03 eV at most), and 21 vacancies' formation energies by 0.03 eV on average (1.4% of their size, and 0.13 eV at most). Cells of twice the size moved 14 barriers by 0.09 eV on average (3.0% of their size, and 0.39 eV at most), and 12 vacancies' formation energies by 0.07 eV on average (2.3% of their size, and 0.29 eV at most). VASP in our DFT code's place moved 7 barriers by 0.01 eV on average (0.3% of their size, and 0.02 eV at most), and 4 vacancies' formation energies by 0.01 eV on average (0.3% of their size, and 0.02 eV at most). The search can miss a lower path or form. Of 53 routes that a test searched again, twice as hard and with other potentials, 4 ended with a saddle or a resting form over 0.1 eV lower, and 2 with one that much higher, by up to 23% of the barrier. ", "host": {"name": "Nb₄N₃", "structure": "Nb₄N₃ type, which is rock salt with ordered vacancies on a quarter of the nitrogen sites", "space_group": "I4/mmm (139)", "r²SCAN lattice constants, Å": [4.396, 4.396, 8.615], "r²SCAN bulk modulus, GPa": 299, "supercell": "112 sites, at least 12.31 Å from their images", "formation energy, eV per atom": {"r²SCAN": -1.13, "PBEsol": -1.17, "RPBE": -0.84, "optB86b-vdW": -1.16}, "r²SCAN mean Bader charges, e": {"Nb": 1.36, "N": -1.82}, "r²SCAN chemical potentials, in eV from the pure elements'": {"Nb-rich (where N vacancies cost nothing)": {"Nb": -0.1, "N": -2.51}, "N-rich (where Nb vacancies cost nothing)": {"Nb": -1.73, "N": -0.34}}}, "values": {"migration barrier, eV": {"r²SCAN": 2.54, "PBEsol": 2.81, "RPBE": 2.46, "optB86b-vdW": 2.67}, "solution energy, eV": {"r²SCAN": 5.18, "PBEsol": 5.01, "RPBE": 4.99, "optB86b-vdW": 4.93}, "highest saddle over the guest's own element, eV": {"r²SCAN": 7.72, "PBEsol": 7.82, "RPBE": 7.45, "optB86b-vdW": 7.61}, "directions": "That barrier is for travel in all three dimensions.", "agreement": "r²SCAN, PBEsol, RPBE and optB86b-vdW put the migration barrier from 2.46 to 2.81 eV, a spread of 14% of r²SCAN's value."}, "rates": {"about": "Each is log₁₀ of a rate in s⁻¹, as ν exp(−E/kT) with that functional's energy. ν is 6.6 THz, the frequency in a sine-shaped well of the limiting hop's r²SCAN height, length and mass. That leaves out the entropy and the number of equivalent hops, which can add two or more decades, and an error of 0.1 eV is 0.75 decades at 400 °C.", "one interstitial's passages over the highest saddle": {"100 °C": {"r²SCAN": -21.5, "PBEsol": -25.1, "RPBE": -20.4, "optB86b-vdW": -23.3}, "400 °C": {"r²SCAN": -6.2, "PBEsol": -8.2, "RPBE": -5.6, "optB86b-vdW": -7.2}, "800 °C": {"r²SCAN": 0.9, "PBEsol": -0.4, "RPBE": 1.3, "optB86b-vdW": 0.3}}}, "the lowest form, in r²SCAN": {"form": "The guest lies off the sites, 1.75 Å from the nearest.", "guest's nearest atoms' distances, Å": {"N": [2.17, 2.17, 2.2], "Nb": [2.25, 2.25, 2.29, 2.76, 2.81]}, "guest's Bader charge, e": 0.51, "guest's Bader volume, Å³": 9.9, "guest's moment, μB": 0.0, "relaxation volume, Å³": 13.9, "atoms around the guest (x y z from it, Å)": "N -1.46 -0.61 1.49; N 0.61 1.46 1.49; N -1.50 1.50 -0.55; Nb -1.97 -0.78 -0.76; Nb 0.78 1.97 -0.76; Nb 0.88 -0.88 1.93; Nb 0.56 -0.56 -2.64; Nb -1.58 1.58 1.70; Nb 0.57 -2.73 -0.55; Nb 2.73 -0.57 -0.55; N -1.67 -0.65 -2.81; N 0.65 1.67 -2.81; N -1.64 -2.87 -0.56; N 2.87 1.64 -0.56; N 0.61 -2.92 1.61; N 2.92 -0.61 1.61"}, "the highest saddle, in r²SCAN": {"on a hop in which": "the guest moves 1.76 Å and an atom of Nb moves 1.17 Å", "guest's nearest atoms' distances, Å": {"N": [1.87, 1.88, 2.16], "Nb": [2.22, 2.22]}, "guest's Bader charge, e": 0.73, "guest's Bader volume, Å³": 9.2, "guest's moment, μB": 0.0, "relaxation volume, Å³": 22.6, "atoms around the guest (x y z from it, Å)": "N 1.47 1.12 0.31; N -1.50 -1.09 0.35; N 1.04 -1.02 -1.60; Nb 1.52 -1.47 0.67; Nb -1.57 1.46 0.57; Nb -1.25 -1.17 -1.84; Nb 1.21 1.18 -1.87; Nb 1.01 1.08 2.46; Nb -1.10 -1.07 2.48; N -1.21 1.13 2.69; Nb 1.05 3.26 0.52; Nb -1.14 -3.27 0.37"}, "path": {"about": "Energies here are r²SCAN's with the quicker settings, over form A, which is the lowest with the final ones. These hops can be repeated without end, and each round advances the guest by 3.11 Å along [1 1 0] on average.", "forms": {"A": {"energy, eV": 0.0, "form": "The guest lies off the sites, 1.75 Å from the nearest."}, "B": {"energy, eV": 0.8, "form": "The guest lies off the sites, 1.03 Å from the nearest. Empty or shared site: Nb (1.0 Å from the guest). An atom of Nb (2.2 Å from the guest) lies off the sites, 2.13 Å from an atom of N."}, "C": {"energy, eV": 1.03, "form": "The guest lies off the sites, 0.99 Å from the nearest. Empty or shared site: Nb (1.0 Å from the guest). An atom of Nb (2.2 Å from the guest) lies off the sites, 2.11 Å from an atom of N."}}, "hops": [{"from": "A", "to": "B", "in which": "the guest moves 1.76 Å and an atom of Nb moves 1.17 Å", "top, eV": 2.57}, {"from": "B", "to": "C", "in which": "the guest moves 0.64 Å, an atom of Nb moves 0.53 Å and an atom of N moves 0.52 Å", "top, eV": 1.1}, {"from": "C", "to": "B", "in which": "the guest moves 0.64 Å, an atom of Nb moves 0.53 Å and an atom of N moves 0.52 Å", "top, eV": 1.1}, {"from": "B", "to": "A", "in which": "the guest moves 1.76 Å and an atom of Nb moves 1.17 Å", "top, eV": 2.57}, {"from": "A", "to": "A", "in which": "the guest moves 1.23 Å", "top, eV": 0.91}]}, "run_times": ["r²SCAN relaxation of the perfect supercell, in our DFT code (112 atoms): 61 s on 16 vCPUs (AMD EPYC).", "r²SCAN single points at the full cutoff, on the fine mesh with a search for lower electronic states, and on the coarse mesh, in our DFT code (112 atoms): 877 s on 16 vCPUs (AMD EPYC).", "single points in PBEsol, RPBE, optB86b-vdW, in our DFT code (112 atoms): 143 s on 8 vCPUs (AMD EPYC).", "relaxations of a reference crystal or molecule in each functional, in our DFT code, 8 runs (1 to 7 atoms): 7 to 106 s each on 8 vCPUs (AMD EPYC).", "a search for forms and paths with the learned potential PET-OMat-S 1.0, which only proposes structures, 2 runs (113 atoms): 1,277 to 1,809 s each on 8 vCPUs (AMD EPYC).", "a stretch of the search for the lowest path, which is many r²SCAN relaxations and elastic bands, in our DFT code (113 atoms): 590 s on one H100.", "r²SCAN single points at the full cutoff, on the fine mesh with a search for lower electronic states, and on the coarse mesh, in our DFT code, 3 runs (113 atoms): 48 to 53 s each on one H100.", "single points in PBEsol, RPBE, optB86b-vdW, in our DFT code (113 atoms): 30 s on one H100."]}